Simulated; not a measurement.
{"property": "how strain changes a point defect's energies", "host": "rock-salt MgO", "formula": "MgO", "defect": "Ga on a site of Mg paired with Ga on a site of Mg", "symbol": "Ga_Mg–Ga_Mg", "method": "Plane-wave PAW DFT, in a supercell of 160 sites with one k-point away from Γ, Gaussian smearing of 0.01 eV and no symmetry, at 0 K and without vibrations, dispersion or spin–orbit coupling. Each charge starts from its own lowest site, structure and spin, which a search of many sites, rebonded shapes and random moves had found in r²SCAN and HSE06, without strain and with an older build. HSE06 relaxed the atoms to 0.005 eV/Å without strain, and to 0.01 at each strain of the series. DD-r²SCAN and r²SCAN each moved the atoms again, without strain. Each method has its own lattice and elastic constants, and its cutoff's middle is 510 eV in HSE06, 570 eV in DD-r²SCAN and 570 eV in r²SCAN. DD-r²SCAN is a dielectric-dependent global hybrid on r²SCAN, whose 33.3% of exact exchange is the inverse of r²SCAN's optical permittivity. G₀W₀ gives only the slope of the host's gap, on r²SCAN's orbitals and lattice and among 6×6×6 k-points. Each relaxed cell was searched for lower electronic states. A strained one starts from the unstrained structure and magnetic order, so another form may come lower under strain. Dipoles come from the stress less the perfect supercell's, averaged over the defect's own symmetry. Charged formation energies have Kumagai and Oba's correction, with r²SCAN's static permittivity and its slope in the strain. Their dipoles take the band edge's own slope, in place of the program's estimated offset.", "known_error": "Against measurements, and as a share of their mean size, HSE06 missed the volumes of 12 dopants in Si, Ge, GaAs and diamond by 20% on average, the pressure shifts of 16 levels in Si, Ge, GaAs and InP by 19%, and the traceless dipoles of 6 defects in Si and diamond by 26%, with every clear sign right. Most of those levels' shifts are largely the band's own. No other host was checked, and so no oxide or nitride.", "definitions": "Strain and stress are positive in tension. The conventional cell's a lies along x and its b in the plane of x and y, and tensors are listed as xx, yy, zz, yz, xz and xy. The elastic dipole is minus the formation energy's slope in the strain, with the atoms' chemical potentials fixed. The relaxation volume is that energy's slope in the pressure, where 1 Å³ is 6.24 meV/GPa. It's the crystal's change of volume at a fixed number of sites. An atom's listed neighbours are only its nearest, and may leave out bonds that are over about a tenth longer. A charged defect's values depend on where its electrons go, and have the Fermi level tied to the valence band's top unless they name the conduction band. Where a strain splits either edge, dipoles and slopes take its mean, while the series takes the highest valence state and the lowest conduction one. Under biaxial strain the crystal is a film on the named plane with a free face, and under uniaxial stress a bar along the named direction with free sides, both by linear elasticity. Planes or directions that are alike in HSE06 are listed apart where another method tells them apart. They may be alike only by chance. Otherwise that method's state has less symmetry, or a slight distortion was averaged away in HSE06, and then which of them is singled out is arbitrary. Slopes are for the printed orientation under each equivalent plane or direction. The series takes at each sign the one that lowers the energy most, as if the defect could turn. Each charge is oriented and turned by itself, so the difference of two charges' printed slopes needn't be a level's.", "notes": ["At the charge +2: In the search this pair lay above its separated parts at every Fermi level, so it isn't bound, and would last only while they can't move.", "At the charge -2: In the search this pair lay above its separated parts at every Fermi level, so it isn't bound, and would last only while they can't move."], "host_crystal": {"space_group": "Fm-3m", "a_b_c_Å": {"HSE06": [4.202, 4.202, 4.202], "DD-r²SCAN": [4.166, 4.166, 4.166], "r²SCAN": [4.204, 4.204, 4.204]}, "volume_per_atom_Å3": {"HSE06": 9.27, "DD-r²SCAN": 9.04, "r²SCAN": 9.29}, "bulk_modulus_GPa": {"HSE06": 167, "DD-r²SCAN": 181, "r²SCAN": 167}, "elastic_constants_in_HSE06_GPa": {"C11": 306, "C12": 97, "C44": 155}, "band_gap_eV": {"HSE06": 6.55, "DD-r²SCAN": 8.94, "r²SCAN": 5.69}, "gap_under_pressure_meV_per_GPa": {"HSE06": 64.5, "DD-r²SCAN": 64.7, "r²SCAN": 61.2, "G₀W₀": 73.0}, "dipole_to_add_per_unit_charge_for_the_conduction_band_in_HSE06_eV": [10.8, 10.8, 10.8, 0.0, 0.0, 0.0]}, "states": [{"charge": 2, "net_spin_μB": 0, "structure_in_HSE06": {"point_group_within_0.1_Å": "mmm", "in_words": "One Ga has 6 O at 2.00 to 2.05 Å, and lies on a site of Mg, which in the perfect crystal has 6 neighbours at a mean 2.10 Å. A second has the same distances.", "nearest_atoms_Å": ["Ga -1.07 0.00 1.07", "Ga 1.07 0.00 -1.07", "O -3.06 0.00 1.04", "O 3.06 0.00 -1.04", "O -1.04 0.00 3.06", "O 1.04 0.00 -3.06", "O -1.04 2.01 1.04", "O 1.04 -2.01 -1.04", "O 1.04 2.01 -1.04", "O -1.04 -2.01 1.04", "O -0.98 0.00 -0.98", "O 0.98 0.00 0.98"]}, "Bader_charges_and_volumes_in_HSE06": "Ga +1.98 e and 6.9 Å³; Ga +1.98 e and 6.9 Å³; the perfect host's Mg +1.74 e and 4.5 Å³; the perfect host's O -1.74 e and 14.1 Å³", "elastic_dipole_eV": {"HSE06": [0.5, 0.0, 0.5, 0.0, 0.3, 0.0], "DD-r²SCAN": [0.1, -0.5, 0.1, 0.0, 0.4, 0.0], "r²SCAN": [0.9, 0.4, 0.9, 0.0, 0.3, 0.0]}, "relaxation_volume_Å3": {"HSE06": 0.3, "DD-r²SCAN": -0.1, "r²SCAN": 0.7}, "relaxation_volume_with_the_Fermi_level_at_the_conduction_band_Å3": {"HSE06": 21.0, "DD-r²SCAN": 20.6, "r²SCAN": 20.3}, "slopes_of_the_formation_energy": {"meV_per_%_of_biaxial_strain": {"(0 0 1), (1 0 0)": {"HSE06": -2, "DD-r²SCAN": 4, "r²SCAN": -7}, "(0 1 0)": {"HSE06": -10, "DD-r²SCAN": -4, "r²SCAN": -16}}, "meV_per_%_of_strain_under_uniaxial_stress": {"[1 1 0], [1 -1 0], [1 0 -1], [0 1 1], [0 1 -1]": {"HSE06": -1, "DD-r²SCAN": 2, "r²SCAN": -4}, "[1 0 1]": {"HSE06": -8, "DD-r²SCAN": -6, "r²SCAN": -10}}}}, {"charge": 0, "net_spin_μB": 0, "structure_in_HSE06": {"point_group_within_0.1_Å": "mm2", "in_words": "One Ga has 6 O at 2.23 to 2.38 Å, and lies on a site of Mg, which in the perfect crystal has 6 neighbours at a mean 2.10 Å. One Ga has 6 O at 1.99 to 2.07 Å, and lies on a site of Mg, which in the perfect crystal has 6 neighbours at a mean 2.10 Å.", "nearest_atoms_Å": ["Ga 1.07 0.00 -1.07", "Ga -1.07 0.00 1.07", "O 0.91 0.00 1.30", "O -1.30 0.00 -0.91", "O -1.09 -2.04 1.09", "O -1.09 2.04 1.09", "O -3.15 0.00 1.11", "O -1.12 0.00 3.15", "O 3.31 0.00 -1.03", "O 1.03 0.00 -3.31", "O 1.02 2.30 -1.02", "O 1.02 -2.31 -1.02"]}, "Bader_charges_and_volumes_in_HSE06": "Ga +0.79 e and 12.9 Å³; Ga +1.96 e and 7.1 Å³", "elastic_dipole_eV": {"HSE06": [12.9, 13.1, 12.9, 0.0, -1.8, 0.0], "DD-r²SCAN": [13.6, 14.0, 13.6, 0.0, -2.3, 0.0], "r²SCAN": [12.7, 12.9, 12.7, 0.0, -1.9, 0.0]}, "relaxation_volume_Å3": {"HSE06": 12.5, "DD-r²SCAN": 12.2, "r²SCAN": 12.3}, "slopes_of_the_formation_energy": {"meV_per_%_of_biaxial_strain": {"(0 0 1), (1 0 0)": {"HSE06": -178, "DD-r²SCAN": -194, "r²SCAN": -178}, "(0 1 0)": {"HSE06": -175, "DD-r²SCAN": -188, "r²SCAN": -175}}, "meV_per_%_of_strain_under_uniaxial_stress": {"[1 1 0], [1 -1 0], [0 1 1], [0 1 -1]": {"HSE06": -85, "DD-r²SCAN": -91, "r²SCAN": -85}, "[1 0 -1]": {"HSE06": -103, "DD-r²SCAN": -113, "r²SCAN": -102}, "[1 0 1]": {"HSE06": -64, "DD-r²SCAN": -63, "r²SCAN": -63}}}}, {"charge": -2, "net_spin_μB": 0, "structure_in_HSE06": {"point_group_within_0.1_Å": "mmm", "in_words": "One Ga has 6 O at 2.31 to 2.36 Å and 1 Ga at 2.75 Å, and lies on a site of Mg, which in the perfect crystal has 6 neighbours at a mean 2.10 Å. A second has the same distances. The host's other largest moves are O by 0.43 Å and O by 0.43 Å.", "nearest_atoms_Å": ["Ga -0.97 0.00 0.97", "Ga 0.97 0.00 -0.97", "O -1.06 2.30 1.06", "O 1.06 -2.30 -1.06", "O 1.06 2.30 -1.06", "O -1.06 -2.30 1.06", "O -1.35 0.00 -1.35", "O 1.35 0.00 1.35", "O -3.33 0.00 1.04", "O 3.33 0.00 -1.04", "O -1.05 0.00 3.33", "O 1.05 0.00 -3.33"]}, "Bader_charges_and_volumes_in_HSE06": "Ga +0.73 e and 13.0 Å³; Ga +0.73 e and 13.0 Å³", "elastic_dipole_eV": {"HSE06": [31.3, 30.4, 31.3, 0.0, 4.6, 0.0], "DD-r²SCAN": [36.1, 32.6, 30.7, 0.0, 4.9, 0.0], "r²SCAN": [30.5, 29.3, 30.5, 0.0, 4.9, 0.0]}, "relaxation_volume_Å3": {"HSE06": 29.8, "DD-r²SCAN": 29.4, "r²SCAN": 28.9}, "relaxation_volume_with_the_Fermi_level_at_the_conduction_band_Å3": {"HSE06": 9.1, "DD-r²SCAN": 8.6, "r²SCAN": 9.3}, "slopes_of_the_formation_energy": {"meV_per_%_of_biaxial_strain": {"(0 0 1)": {"HSE06": -418, "DD-r²SCAN": -502, "r²SCAN": -411}, "(0 1 0)": {"HSE06": -433, "DD-r²SCAN": -473, "r²SCAN": -431}, "(1 0 0)": {"HSE06": -418, "DD-r²SCAN": -417, "r²SCAN": -411}}, "meV_per_%_of_strain_under_uniaxial_stress": {"[1 1 0], [1 -1 0]": {"HSE06": -199, "DD-r²SCAN": -235, "r²SCAN": -195}, "[1 0 -1]": {"HSE06": -159, "DD-r²SCAN": -170, "r²SCAN": -154}, "[0 1 1], [0 1 -1]": {"HSE06": -199, "DD-r²SCAN": -195, "r²SCAN": -195}, "[1 0 1]": {"HSE06": -254, "DD-r²SCAN": -273, "r²SCAN": -256}}}}], "levels": [{"transition": "(+2/0)", "above_the_valence_band_eV": {"HSE06": 5.28, "DD-r²SCAN": 6.82, "r²SCAN": 4.49}, "growth_of_its_distance_from_the_valence_band_meV_per_GPa": {"HSE06": 38, "DD-r²SCAN": 38, "r²SCAN": 36}, "growth_of_its_distance_from_the_conduction_band_meV_per_GPa": {"HSE06": 27, "DD-r²SCAN": 26, "r²SCAN": 25}}, {"transition": "(0/-2)", "above_the_valence_band_eV": {"HSE06": 5.95, "DD-r²SCAN": 7.48, "r²SCAN": 5.17}, "growth_of_its_distance_from_the_valence_band_meV_per_GPa": {"HSE06": 54, "DD-r²SCAN": 54, "r²SCAN": 52}, "growth_of_its_distance_from_the_conduction_band_meV_per_GPa": {"HSE06": 10, "DD-r²SCAN": 11, "r²SCAN": 9}}], "agreement_of_the_methods": "Each of the defect's volumes and slopes has 3 methods. Of the 22 that aren't close to zero, they agree on every sign, and their range is a median 7% of the largest size. They agree on the order of the charges' volumes.", "series_in_HSE06": {"hydrostatic_pressure": {"volume_change_%": [-1.5, 0.0, 1.5], "pressure_GPa": [2.59, 0.0, -2.42], "band_gap_eV": [6.718, 6.554, 6.395], "charge_+2": {"change_in_formation_energy_meV": [7, 0, -5], "the_same_at_the_conduction_band_meV": [334, 0, -324], "mean_distance_from_Ga_to_its_6_nearest_O_Å": [2.014, 2.021, 2.028]}, "charge_0": {"change_in_formation_energy_meV": [198, 0, -192], "mean_distance_from_Ga_to_its_6_nearest_O_Å": [2.161, 2.17, 2.18]}, "charge_-2": {"change_in_formation_energy_meV": [468, 0, -457], "mean_distance_from_Ga_to_its_6_nearest_O_Å": [2.33, 2.341, 2.353]}, "(+2/0)_above_the_valence_band_eV": [5.374, 5.278, 5.184], "(0/-2)_above_the_valence_band_eV": [6.086, 5.951, 5.819]}, "biaxial_strain_on_(0 0 1)_unless_another_is_named": {"strain_%": [-2.0, -1.0, 0.0, 1.0, 2.0], "stress_GPa": [-7.76, -3.63, 0.0, 3.2, 6.02], "volume_change_per_unit_strain": 1.36, "band_gap_eV": [6.792, 6.671, 6.554, 6.392, 6.232], "rise_of_the_valence_top_beyond_its_mean_slope_meV": [51, 29, 0, 15, 28], "charge_+2": {"plane": ["(0 0 1)", "(0 0 1)", null, "(0 1 0)", "(0 1 0)"], "change_in_formation_energy_meV": [94, 55, 0, 18, 26], "the_same_at_the_conduction_band_meV": [570, 288, 0, -307, -619], "mean_distance_from_Ga_to_its_6_nearest_O_Å": [2.008, 2.014, 2.021, 2.027, 2.034]}, "charge_0": {"plane": ["(0 1 0)", "(0 1 0)", null, "(0 0 1)", "(0 0 1)"], "change_in_formation_energy_meV": [364, 178, 0, -176, -346], "mean_distance_from_Ga_to_its_6_nearest_O_Å": [2.154, 2.162, 2.17, 2.179, 2.188]}, "charge_-2": {"plane": ["(0 0 1)", "(0 0 1)", null, "(0 1 0)", "(0 1 0)"], "change_in_formation_energy_meV": [705, 353, 0, -454, -892], "mean_distance_from_Ga_to_its_6_nearest_O_Å": [2.323, 2.332, 2.341, 2.354, 2.366]}, "(+2/0)_above_the_valence_band_eV": [5.413, 5.34, 5.278, 5.181, 5.092], "(0/-2)_above_the_valence_band_eV": [6.122, 6.038, 5.951, 5.812, 5.679]}, "uniaxial_stress_along_[1 1 0]_unless_another_is_named": {"strain_%": [-1.0, 0.0, 1.0], "stress_GPa": [-3.36, 0.0, 3.15], "volume_change_per_unit_strain": 0.65, "band_gap_eV": [6.59, 6.554, 6.438], "rise_of_the_valence_top_beyond_its_mean_slope_meV": [33, 0, 45], "charge_+2": {"direction": ["[1 1 0]", null, "[1 0 1]"], "change_in_formation_energy_meV": [65, 0, 82], "the_same_at_the_conduction_band_meV": [136, 0, -150], "mean_distance_from_Ga_to_its_6_nearest_O_Å": [2.018, 2.021, 2.023]}, "charge_0": {"direction": ["[1 0 1]", null, "[1 0 -1]"], "change_in_formation_energy_meV": [62, 0, -104], "mean_distance_from_Ga_to_its_6_nearest_O_Å": [2.166, 2.17, 2.174]}, "charge_-2": {"direction": ["[1 0 -1]", null, "[1 0 1]"], "change_in_formation_energy_meV": [91, 0, -343], "mean_distance_from_Ga_to_its_6_nearest_O_Å": [2.337, 2.341, 2.348]}, "(+2/0)_above_the_valence_band_eV": [5.277, 5.278, 5.185], "(0/-2)_above_the_valence_band_eV": [5.966, 5.951, 5.832]}}, "run_times": ["HSE06 relaxation and search for lower states of the perfect supercell, in the DFT code (160 atoms): 27 s on one H100.", "HSE06 relaxation and search for lower states, in the DFT code, 3 runs (160 atoms): 28 to 30 s each on one H100.", "HSE06 relaxations and searches for lower states under strain of the perfect supercell, in the DFT code (160 atoms): 40 s on one H100.", "HSE06 relaxations and searches for lower states under strain of the perfect supercell, in the DFT code, 5 runs (160 atoms): 38 to 82 s each on one H200.", "HSE06 relaxations and searches for lower states under strain, in the DFT code, 3 runs (160 atoms): 157 to 215 s each on one H100.", "DD-r²SCAN relaxation and search for lower states of the perfect supercell, in the DFT code (160 atoms): 33 s on one H200.", "DD-r²SCAN relaxation and search for lower states, in the DFT code, 3 runs (160 atoms): 36 to 47 s each on one H100.", "r²SCAN relaxation and search for lower states of the perfect supercell, in the DFT code (160 atoms): 104 s on 8 vCPUs (AMD EPYC).", "r²SCAN relaxation and search for lower states, in the DFT code, 3 runs (160 atoms): 146 to 157 s each on 8 vCPUs (AMD EPYC 9755)."]}